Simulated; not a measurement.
{"material": "P4/mmm FePt(001) on P-4m2 AlGaAs₂(112) [zincblende (110)]", "family": "metals on semiconductors and insulators", "design": {"substrate": "AlGaAs2", "film": "FePt", "fit": 1}, "method": "One abrupt interface between two stoichiometric slabs in vacuum, at 0 K, with the film strained to the substrate. Indices are on the axes of each space group's standard setting. Each crystal was relaxed beforehand in r²SCAN+rVV10 in VASP. The learned potential PET-MAD ranked its faces and endings, and with D3 chose the arrangement, and but for magnetic metals and some other magnets set the film's thinning and inner displacements and each slab's far face, which DFT holds as they are. r²SCAN+rVV10 in our DFT code (PAW, 480 eV, dipole correction) relaxed up to 6 Å on each side of the interface, and the same atoms of each slab alone, for up to three pairs of endings. The values are those of the pair with the highest work of separation less the cost of its two cuts, which is the potential's less what the bare slabs gain in DFT. Band edges are those of the unstrained bulk crystals in HSE06, plus any spin–orbit shift from r²SCAN in VASP, lined up by the atoms' potentials in each slab's middle, and followed to the interface along any field there.", "check_against_measurements": {"summary": "The barriers were compared with published measurements on 249 pairs, whatever face was measured and with a pair's two barriers related by its measured gap, and were 0.45 eV off for electrons and 0.53 for holes (root mean square), with the largest misses on wide gaps. Their differences between two substrates under one metal beat predicting none, though for electrons only narrowly without the gaps of over 5 eV, but those between two metals on one substrate didn't: they were 0.44 eV off against 0.38, though 70% of those measured at 0.2 eV or more had the right sign. The works were compared with those of 62 pairs, mostly from liquid drops on ceramics or glass and then raised by 28% (the median by which the solid metals' calculated surface energies exceed their liquids' measured surface tensions), and were 0.76 J/m² too high on average, most of all on nitrides, SiC and diamond, and their differences were worse than predicting none (1.04 against 0.54 J/m²). The dipole is unchecked. Where two metals' barriers were calculated to differ by 0.65 eV or more, the measured difference was typically a third of that, so a ranking of metals is the calculation's, and may not hold in real contacts. The 25 electron barriers that were calculated at 0.6 eV or less, with 1.5 eV or more for holes, were 0.5 eV too low on average. About a fifth of the library was added after this comparison: most of its magnets, ordered alloys and semimetals, every crystal of over 24 atoms, and those with Pr, Nd or a noble gas. Eleven electron barriers with those metals, seven of them Cr's, were then 0.77 eV off, or 0.43 without Cr on BN, which was 2.2 eV too low. Three more were stopped unfinished.", "properties": {"electron barrier": {"bar": "missed, with an error in a change of substrate of 0.63 eV, against a bar of 0.40 and 1.31 for predicting no change", "least_change_taken_as_resolved": "0.65 eV"}, "hole barrier": {"bar": "missed, with an error in a change of substrate of 0.80 eV, against a bar of 0.40 and 1.71 for predicting no change", "least_change_taken_as_resolved": "0.8 eV"}}, "failed": {"a barrier's change between two metals on one substrate": "an error of 0.44 eV, against a bar of 0.40 and 0.38 for predicting no change", "work of separation": "an error in a change of 1.04 J/m², against a bar of 0.45 and 0.54 for predicting no change"}}, "known_limit": "Against measurements of liquid metals on crystals with a gap, this method's works of separation did worse than predicting no change. They are those of ideal, clean faces, and can be many times the measured ones, above all on diamond, SiC and nitrides.", "warnings": ["AlGaAs₂ is a small ordered cell, which stands for a crystal whose mixed atoms are usually disordered. Its gap and band edges may differ from a random one's by a few tenths of an eV.", "Nothing tests how far the two crystals would react in time, or whether this interface could be grown. Other faces, endings or oxygen contents can give very different values."], "caution": "Some of these results are doubtful; see the notes after them.", "substrate": {"formula": "AlGaAs2", "space_group": "P-4m2", "lattice_lengths_A": [3.996, 3.996, 5.672], "face": "(112)", "cells_in_the_ending": 1, "outer_planes_before_relaxing": "AlGaAs₂, AlGaAs₂ at 2.0 Å", "on_the_relaxed_bare_face": "each element's outermost atom lies at a depth of 0.0 Å for As, 0.7 Å for Ga and 0.7 Å for Al", "hse06_gap_eV": 1.75, "r2scan_rvv10_gap_without_spin_orbit_coupling_eV": 1.46, "spin_orbit_coupling_included": true, "bare_ionisation_energy_eV": 5.47, "bare_electron_affinity_eV": 3.72}, "film": {"formula": "FePt", "space_group": "P4/mmm", "lattice_lengths_A": [2.727, 2.727, 3.709], "face": "(001)", "cells_in_the_ending": 1, "outer_planes_before_relaxing": "Fe, Pt at 1.9 Å", "on_the_relaxed_bare_face": "each element's outermost atom lies at a depth of 0.0 Å for Fe and 1.8 Å for Pt", "note": "The lattice lengths are the unstrained crystal's, and the bare levels the strained film's.", "bare_work_function_eV": 4.52}, "fit": "6 cells of FePt(001) on 1 of AlGaAs₂(112), with [100] along [1-10], in 45.2 Å² and 92 atoms; the film is strained by +3.6% and −2.1% in the plane and −0.8% along its normal", "values": {"electron_barrier_eV": 0.85, "hole_barrier_eV": 0.9, "work_of_separation_J_per_m2": 2.47, "shortest_distance_across_A": 2.39, "interface_dipole_eV": -0.05}, "standard_errors": {}, "definitions": {"electron_barrier_eV": "The substrate's conduction edge less the Fermi level.", "hole_barrier_eV": "The Fermi level less the substrate's valence edge.", "work_of_separation_J_per_m2": "The energy to part the interface into two relaxed slabs, with the film still strained.", "shortest_distance_across_A": "The shortest distance between an atom of the substrate and one of the film.", "interface_dipole_eV": "How far joining raises the film's levels against the substrate's, from where a common vacuum level puts them."}, "search": ["the learned potential PET-MAD, with D3's dispersion, relaxed 32 placings of 2 pairs of endings, and has a work of separation of 3.89 J/m² for this one", "AlGaAs₂ ends, before relaxing and in one cell of its face, in AlGaAs₂, AlGaAs₂ at 2.0 Å", "FePt ends, before relaxing and in one cell of its face, in Fe, Pt at 1.9 Å", "AlGaAs₂'s indices are on its ordered cell's axes, and its (112) is the (110) face of its parent zincblende", "the potential has no spin, and was given Cr in place of Fe", "in the search, ferromagnetic FePt kept its bulk's structure throughout"], "other_endings": [], "bonding": "shortest distance across 2.39 Å (Fe–As, the film's atom first); contacts within 1.17 times their covalent radii and 0.7 Å of both atoms' shortest: Fe–As 17.7 per nm² at 2.39–2.90 Å, Fe–Ga 8.8 per nm² at 2.46–2.59 Å, Fe–Al 8.8 per nm² at 2.53–2.65 Å", "structure": {"cell_A": [[5.651, 0.0, 0.0], [0.0, 8.007, 0.0], [0.0, 0.0, 50.4]], "symbols": "As Ga Al As As Ga Al As As Ga Al As As Ga Al As As Ga Al As As Ga Al As As Ga Al As As Ga Al As As Ga Al As As Ga Al As As Ga Al As Pt Fe Pt Fe Pt Fe Pt Fe Pt Fe Pt Fe Pt Fe Pt Fe Pt Fe Pt Fe Pt Fe Pt Fe Pt Fe Pt Fe Pt Fe Pt Fe Pt Fe Pt Fe Pt Fe Pt Fe Pt Fe Pt Fe Pt Fe Pt Fe", "substrate_atoms": 44, "positions_from_the_learned_potential_A": [[4.04, 1.96, 7.69], [5.23, 3.95, 8.38], [5.23, 7.97, 8.37], [4.07, 5.96, 7.7], [1.42, 7.96, 9.94], [2.84, 1.95, 9.85], [2.84, 5.96, 9.83], [1.42, 3.96, 9.95], [4.21, 5.95, 11.9], [5.63, 7.95, 11.95], [5.64, 3.96, 11.95], [4.22, 1.96, 11.92], [1.41, 3.95, 13.93], [2.83, 5.95, 13.93], [2.83, 1.95, 13.93], [1.41, 7.96, 13.93], [4.24, 1.96, 15.93], [0.0, 3.96, 15.93], [0.0, 7.96, 15.93], [4.24, 5.96, 15.93], [1.41, 7.97, 17.93], [2.83, 1.96, 17.93], [2.83, 5.97, 17.93], [1.41, 3.97, 17.93], [4.24, 5.97, 19.93], [0.0, 7.98, 19.93], [0.0, 3.97, 19.93], [4.24, 1.97, 19.94], [1.41, 3.98, 21.93], [2.83, 5.98, 21.93], [2.83, 1.98, 21.93], [1.41, 7.99, 21.94], [4.29, 1.96, 23.89], [5.6, 3.98, 23.88], [0.02, 7.96, 23.95], [4.22, 5.98, 23.98], [1.49, 0.01, 25.91], [2.83, 2.08, 25.8], [2.76, 5.92, 25.96], [1.28, 3.95, 25.9], [3.63, 5.82, 28.27], [0.74, 0.24, 28.21], [0.74, 3.08, 28.15], [3.61, 2.68, 28.2], [3.6, 2.96, 42.71], [2.19, 4.3, 40.87], [3.6, 2.96, 39.03], [2.19, 4.3, 37.19], [3.6, 2.96, 35.35], [2.19, 4.3, 33.51], [3.6, 2.96, 31.67], [2.19, 4.3, 29.83], [3.6, 0.29, 42.71], [2.19, 1.63, 40.87], [3.6, 0.29, 39.03], [2.19, 1.63, 37.19], [3.6, 0.29, 35.35], [2.19, 1.63, 33.51], [3.6, 0.29, 31.67], [2.19, 1.63, 29.83], [3.6, 5.63, 42.71], [2.19, 6.96, 40.87], [3.6, 5.63, 39.03], [2.19, 6.96, 37.19], [3.6, 5.63, 35.35], [2.19, 6.96, 33.51], [3.6, 5.63, 31.67], [2.19, 6.96, 29.83], [0.78, 2.96, 42.71], [5.02, 4.3, 40.87], [0.78, 2.96, 39.03], [5.02, 4.3, 37.19], [0.78, 2.96, 35.35], [5.02, 4.3, 33.51], [0.78, 2.96, 31.67], [5.02, 4.3, 29.83], [0.78, 0.29, 42.71], [5.02, 1.63, 40.87], [0.78, 0.29, 39.03], [5.02, 1.63, 37.19], [0.78, 0.29, 35.35], [5.02, 1.63, 33.51], [0.78, 0.29, 31.67], [5.02, 1.63, 29.83], [0.78, 5.63, 42.71], [5.02, 6.96, 40.87], [0.78, 5.63, 39.03], [5.02, 6.96, 37.19], [0.78, 5.63, 35.35], [5.02, 6.96, 33.51], [0.78, 5.63, 31.67], [5.02, 6.96, 29.83]], "relaxed_positions_A": [[4.04, 1.96, 7.69], [5.23, 3.95, 8.38], [5.23, 7.97, 8.37], [4.07, 5.96, 7.7], [1.42, 7.96, 9.94], [2.84, 1.95, 9.85], [2.84, 5.96, 9.83], [1.42, 3.96, 9.95], [4.21, 5.95, 11.9], [5.63, 7.95, 11.95], [5.64, 3.96, 11.95], [4.22, 1.96, 11.92], [1.41, 3.95, 13.93], [2.83, 5.95, 13.93], [2.83, 1.95, 13.93], [1.41, 7.96, 13.93], [4.24, 1.96, 15.93], [0.0, 3.96, 15.93], [0.0, 7.96, 15.93], [4.24, 5.96, 15.93], [1.41, 7.97, 17.93], [2.83, 1.96, 17.93], [2.83, 5.97, 17.93], [1.41, 3.97, 17.93], [4.24, 5.97, 19.93], [0.0, 7.98, 19.93], [0.0, 3.97, 19.93], [4.24, 1.97, 19.94], [1.41, 3.98, 21.93], [2.83, 5.98, 21.93], [2.83, 1.98, 21.93], [1.41, 7.99, 21.94], [4.3, 1.95, 23.88], [5.63, 3.99, 23.91], [0.01, 7.94, 23.95], [4.21, 5.97, 23.98], [1.48, -0.02, 25.9], [2.86, 2.01, 25.81], [2.81, 5.93, 26.02], [1.35, 3.94, 25.9], [3.74, 5.97, 28.3], [0.76, 0.32, 28.2], [0.73, 3.11, 28.13], [3.73, 2.6, 28.09], [3.66, 3.05, 42.68], [2.25, 4.39, 40.84], [3.66, 3.05, 39.0], [2.25, 4.39, 37.16], [3.66, 3.05, 35.33], [2.24, 4.37, 33.5], [3.65, 3.06, 31.66], [2.25, 4.43, 29.8], [3.66, 0.38, 42.68], [2.25, 1.72, 40.84], [3.66, 0.38, 39.0], [2.25, 1.72, 37.16], [3.66, 0.38, 35.33], [2.25, 1.72, 33.49], [3.66, 0.39, 31.6], [2.22, 1.72, 29.81], [3.66, 5.72, 42.68], [2.25, 7.05, 40.84], [3.66, 5.72, 39.0], [2.25, 7.05, 37.16], [3.66, 5.72, 35.33], [2.25, 7.07, 33.5], [3.66, 5.72, 31.71], [2.2, 7.05, 29.88], [0.83, 3.05, 42.68], [5.07, 4.39, 40.84], [0.83, 3.05, 39.0], [5.07, 4.39, 37.16], [0.83, 3.05, 35.33], [5.08, 4.37, 33.5], [0.83, 3.07, 31.63], [5.06, 4.43, 29.84], [0.83, 0.38, 42.68], [5.07, 1.72, 40.84], [0.83, 0.38, 39.0], [5.07, 1.72, 37.16], [0.83, 0.38, 35.33], [5.07, 1.72, 33.48], [0.85, 0.39, 31.66], [5.09, 1.68, 29.85], [0.83, 5.72, 42.68], [5.07, 7.05, 40.84], [0.83, 5.72, 39.0], [5.07, 7.05, 37.16], [0.83, 5.72, 35.33], [5.07, 7.07, 33.49], [0.84, 5.72, 31.68], [5.15, 7.05, 29.89]], "largest_force_eV_per_A": 0.055}, "notes_on_the_results": {"warnings": ["The crystals have begun to react or mix, and the values include that. These atoms have lost at least half of their shortest bonds to their own crystal, and are bonded to the other: 1 As of AlGaAs₂ (from Al to Fe) and 1 Ga of AlGaAs₂ (from As to Fe)."]}, "run_times": ["structure search with the learned potential PET-MAD and D3 (92 atoms): 111 s on 16 vCPUs (Intel Xeon).", "r²SCAN+rVV10 potentials and edges of a bulk crystal in our DFT code (4 atoms): 7 s on 16 vCPUs (Intel Xeon).", "HSE06 band edges of a bulk crystal in our DFT code (4 atoms): 9 s on 16 vCPUs (AMD EPYC).", "r²SCAN+rVV10 relaxation of a slab in our DFT code, 3 runs (44 to 92 atoms): 46 to 1,054 s each on 16 vCPUs (AMD EPYC, Intel Xeon).", "r²SCAN+rVV10 single point of a slab in our DFT code (92 atoms): 420 s on 60 vCPUs (Intel Xeon).", "r²SCAN+rVV10 single point of a slab in our DFT code, 2 runs (44 to 48 atoms): 42 to 100 s each on 16 vCPUs (AMD EPYC, Intel Xeon).", "r²SCAN+rVV10 single point of a slab in our DFT code, with no result as it stopped with an error, 2 runs: 409 to 415 s each on 16 vCPUs (AMD EPYC)."]}